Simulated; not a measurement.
{"property": "energy of slip along a plane", "host": "Au", "host_structure": "fcc", "slip": "slip by 1/2[1 1 0] on (0 0 1)", "series": ["The slip by 1/2[1 1 0] on (0 0 1) in fcc crystals", "Slip in fcc Au"], "definition": "It's the generalised stacking-fault energy: the excess over the perfect crystal, for each unit of area, as the crystal above a plane slips on that below. Its highest value is the unstable fault energy, and isn't a dislocation's Peierls barrier. On the straight path the atoms and the cell relax only along the normal. Its second half mirrors its first. No atom relaxes along the vector, and the plane keeps its smallest cell, so a lower route may exist.", "method": "r²SCAN, with plane waves and PAW, in a leaning periodic cell of 11 atoms with no vacuum, and one slip plane in its 23 Å. The learned potential PET-MAD mapped 121 shifts, up to 1.0 Å to either side of the straight path. It found no route over 4% lower, and r²SCAN's top fell by under 2% when it was shaken and freed sideways. The plane waves faded out smoothly about a cutoff of 420 eV, with Gaussian smearing of 0.2 eV, and energies are taken to zero width. It was relaxed on 16×16×2 (generalised) k-points, and its energy is on 29×29×4 (generalised). The DFT code's search for lower electronic states ran on each final structure, and included magnetic ones. PBEsol, RPBE and LDA repeated the highest points as single points on r²SCAN's structures, at 330, 330 and 330 eV. The structures were scaled by 0.990 for PBEsol, 1.018 for RPBE and 0.981 for LDA, which brings the pure host to that functional's own volume. There is no spin–orbit coupling, and no vibration or temperature. Neighbours are listed out to 3.56 Å, or to 1.22 times the nearest one's distance if that is more.", "known_errors": "The energy of slip hasn't been checked against measurements. Cells half as long again moved six curves' tops by 0.3% on average. A search on a wider grid, with about four times the points, found no lower unbroken path for any of 20 curves drawn at random.", "geometry_r2SCAN": {"vector_in_the_printed_cells_ang": [0.0, 2.916, 0.0], "its_length_ang": 2.916, "gap_between_the_atomic_planes_ang": 2.062}, "straight_path": {"highest_energy_mJ_per_m2": {"r2SCAN": 249, "PBEsol": 358, "RPBE": 217, "LDA": 363}, "agreement": "The methods agree on the sign. They span 146, or 49% of their mean size.", "its_share_of_the_vector": 0.5, "steepest_slope_r2SCAN_GPa": 3.34, "curve_r2SCAN": {"share_of_the_vector": [0.1, 0.2, 0.3, 0.4, 0.5], "energy_mJ_per_m2": [59.6, 151, 210, 240, 249], "restoring_stress_GPa": [3.33, 2.7, 1.46, 0.62, 0.0], "expansion_along_the_normal_ang": [0.04, 0.15, 0.24, 0.29, 0.31], "shortest_distance_across_the_plane_ang": ["Au–Au 2.82", "Au–Au 2.80", "Au–Au 2.79", "Au–Au 2.79", "Au–Au 2.79"]}, "at_the_highest_point_r2SCAN": {"on_the_coarser_mesh_mJ_per_m2": 250, "nearest_inequivalent_atoms": [{"element": "Au", "height_ang": -5.31, "neighbours_ang": "12 Au at 2.917", "bader_charge_e": 0.0}, {"element": "Au", "height_ang": -3.25, "neighbours_ang": "12 Au at 2.916", "bader_charge_e": 0.0}, {"element": "Au", "height_ang": -1.19, "neighbours_ang": "2 Au at 2.787, 8 Au at 2.915", "bader_charge_e": -0.01}], "cell_ang": [[2.916, 0.0, 0.0], [0.0, 2.916, 0.0], [-1.458, 0.0, 22.997]], "atoms_ang": ["Au 1.458 1.458 0.861", "Au 0.000 0.000 2.924", "Au 1.458 1.458 4.986", "Au 0.000 0.000 7.050", "Au 1.458 1.458 9.109", "Au 0.000 1.458 11.485", "Au 1.458 0.000 13.544", "Au 0.000 1.458 15.608", "Au 1.458 0.000 17.670", "Au 0.000 1.458 19.733", "Au 1.458 0.000 21.796"]}}, "perfect_crystal_r2SCAN": {"space_group": "Fm-3m (225)", "unstrained_cell_to_which_the_indices_refer": {"a_ang": 4.124, "b_ang": 4.124, "c_ang": 4.124, "alpha": 90.0, "beta": 90.0, "gamma": 90.0}, "bulk_modulus_at_fixed_shape_and_sites_GPa": 154, "atoms": [{"element": "Au", "neighbours_ang": "12 Au at 2.916", "bader_charge_e": 0.0}]}, "run_times": ["r²SCAN relaxation of the perfect crystal, in the DFT code (1 atoms): 12 s on 8 vCPUs (AMD EPYC).", "a search of paths of slip on the learned potential PET-MAD (6 atoms): 29 s on 16 vCPUs (AMD EPYC).", "r²SCAN single points of the perfect crystal, in the DFT code (11 atoms): 266 s on 8 vCPUs (AMD EPYC).", "r²SCAN relaxations and single points along a slip, in the DFT code, 2 runs (11 atoms): 599 to 1,714 s each on 16 vCPUs (Intel Xeon, Intel Xeon 6975P-C).", "PBEsol search for the perfect crystal's volume, in the DFT code (1 atoms): 5 s on 8 vCPUs (AMD EPYC).", "PBEsol single points on r²SCAN's structures, in the DFT code (11 atoms): 262 s on 16 vCPUs (Intel Xeon).", "RPBE search for the perfect crystal's volume, in the DFT code (1 atoms): 5 s on 8 vCPUs (AMD EPYC).", "RPBE single points on r²SCAN's structures, in the DFT code (11 atoms): 276 s on 16 vCPUs (Intel Xeon).", "LDA search for the perfect crystal's volume, in the DFT code (1 atoms): 4 s on 8 vCPUs (AMD EPYC).", "LDA single points on r²SCAN's structures, in the DFT code (11 atoms): 111 s on 16 vCPUs (Intel Xeon 6975P-C)."]}